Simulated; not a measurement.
{"series": "Adsorption of the C2 hydrocarbons on Si(100)-(2×1), with one OH and one H on each dimer, and every OH on the same side of the row", "what_changes": "the order of the C–C bond", "about": "These values are gathered from the members' own records, and the series may have further members that aren't given here. A pair of members is compared in the methods that have both. The methods disagree on it if two put it in opposite orders, each by more than any stated margin, and it's otherwise too close to tell if one is within that margin. Signs are counted likewise. A percentage is null where the mean size is within the margin. Agreement between methods doesn't show that they're right.", "quantities": [{"quantity": "adsorption energy, in eV", "methods_and_checks": ["Plane-wave PAW DFT, with one adsorbate in a periodic slab's cell. A learned potential proposed the poses, r²SCAN+rVV10 relaxed the best, and the other functionals took its lowest structure, which they relaxed again on metals and left as it was elsewhere, so another form may be lower in them. Each value is for the lowest structure found in which the adsorbate stays whole, counted from the clean slab and the free adsorbate, and is negative for binding. A member that reacted in every start, or in effect in its lowest structure, is missing. Reactions weren't searched for and no barrier was calculated, so a member with no remark on a lower product may be only metastable too. Members can also differ in their cell, as each one's coverage shows, and unlike surfaces in their slab's thickness and in how fully they're ended."], "members": [{"member": "C2H6", "note": "0.8 per nm²; no bond to the surface; counted from a metastable form of the clean slab; its class is unchecked against measurements", "r²SCAN+rVV10": -0.2, "rev-vdW-DF2": -0.19, "RPBE-D3": -0.2, "HSE06-D3": -0.22, "ωB97M-V": -0.22}, {"member": "C2H4", "note": "0.8 per nm²; no bond to the surface; counted from a metastable form of the clean slab; the search also met a lower product of a reaction, at -1.37 eV in r²SCAN+rVV10; its class is unchecked against measurements", "r²SCAN+rVV10": -0.31, "rev-vdW-DF2": -0.29, "RPBE-D3": -0.31, "HSE06-D3": -0.33, "ωB97M-V": -0.31}, {"member": "C2H2", "note": "0.8 per nm²; no bond to the surface; counted from a metastable form of the clean slab; the search also met a lower product of a reaction, at -2.21 eV in r²SCAN+rVV10; its class is unchecked against measurements", "r²SCAN+rVV10": -0.35, "rev-vdW-DF2": -0.33, "RPBE-D3": -0.33, "HSE06-D3": -0.37, "ωB97M-V": -0.35}], "agreement": {"margin": 0.05, "all methods": {"on_each_member's_sign": {"agree": 3, "disagree": 0}, "on_each_pair's_order": {"agree": 2, "disagree": 0, "too_close_to_tell": 1}}, "rev-vdW-DF2 against r²SCAN+rVV10": {"on_each_member's_sign": {"agree": 3, "disagree": 0}, "on_each_pair's_order": {"agree": 2, "disagree": 0, "too_close_to_tell": 1}, "mean_difference": 0.0167, "mean_absolute_difference_as_percent_of_the_mean_size": 5.8, "mean_absolute_difference_in_changes_between_members_as_percent_of_their_mean_size": 6.7}, "RPBE-D3 against r²SCAN+rVV10": {"on_each_member's_sign": {"agree": 3, "disagree": 0}, "on_each_pair's_order": {"agree": 2, "disagree": 0, "too_close_to_tell": 1}, "mean_difference": 0.00667, "mean_absolute_difference_as_percent_of_the_mean_size": 2.3, "mean_absolute_difference_in_changes_between_members_as_percent_of_their_mean_size": 13.3}, "HSE06-D3 against r²SCAN+rVV10": {"on_each_member's_sign": {"agree": 3, "disagree": 0}, "on_each_pair's_order": {"agree": 2, "disagree": 0, "too_close_to_tell": 1}, "mean_difference": -0.02, "mean_absolute_difference_as_percent_of_the_mean_size": 7.0, "mean_absolute_difference_in_changes_between_members_as_percent_of_their_mean_size": 0.0}, "ωB97M-V against r²SCAN+rVV10": {"on_each_member's_sign": {"agree": 3, "disagree": 0}, "on_each_pair's_order": {"agree": 2, "disagree": 0, "too_close_to_tell": 1}, "mean_difference": -0.00667, "mean_absolute_difference_as_percent_of_the_mean_size": 2.3, "mean_absolute_difference_in_changes_between_members_as_percent_of_their_mean_size": 13.3}}}]}